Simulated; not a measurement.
{"formula": "Ca2WN3", "space_group": "P-1", "property": "infrared spectrum", "method": {"name": "r²SCAN, from the harmonic vibrations at Γ and the Born charges", "program": "dft", "known_error": "In our tests of r²SCAN on 200 measured infrared and Raman lines of 41 crystals, half of the frequencies were within 1.6% and nine in ten within 7%, soft ones worst, but no intensity was compared with a measurement."}, "notes": ["By symmetry, the optical modes are 18Ag, seen in Raman spectra alone; and 15Au, seen in infrared spectra alone.", "Only a few kinds of bond are examined in naming a mode's motion, so it may also stretch others.", "The lines are at their harmonic, transverse frequencies. Stability away from Γ wasn't calculated. Intensities are areas, averaged over directions and for a mole of the formula as it's written. A relative one has the largest as 100, and is null where symmetry forbids the line. Only the main shares of the kinetic energy are given.", "The values leave out spin–orbit coupling.", "The remaining notes are on the crystal's structure and ground state.", "The gap in r²SCAN is typically 20 to 30% too narrow, by our tests."], "structure": {"cell": {"a": 5.725, "b": 5.878, "c": 6.563, "alpha": 73.29, "beta": 69.71, "gamma": 63.51}, "sites": [["Ca", "2i", 0.0854, 0.195, 0.1843], ["Ca", "2i", 0.3549, 0.5631, 0.279], ["W", "2i", 0.3395, 0.0656, 0.6982], ["N", "2i", 0.0691, 0.3751, 0.7693], ["N", "2i", 0.3168, 0.8863, 0.4863], ["N", "2i", 0.4191, 0.82, 0.9334]], "relaxed_in": "r²SCAN", "starting_structure": "a guess, made by putting other elements into another crystal's structure, and relaxing or resizing it with learned potentials"}, "values": {"infrared_active_lines": 15, "strongest_line_cm-1": 802, "its_intensity_km_per_mol": 1777, "total_intensity_km_per_mol": 4908, "highest_polar_longitudinal_frequency_cm-1": 945, "lines": [{"frequency_cm-1": 92, "symmetry": "Ag", "relative_intensity": null, "raman_active": true, "kinetic_energy": "W 66%, Ca 18%, N 17%", "motion": "turns W₂N₆ groups"}, {"frequency_cm-1": 106, "symmetry": "Ag", "relative_intensity": null, "raman_active": true, "kinetic_energy": "Ca 45%, N 35%, W 20%"}, {"frequency_cm-1": 122, "symmetry": "Au", "relative_intensity": 8, "raman_active": false, "kinetic_energy": "Ca 50%, N 39%"}, {"frequency_cm-1": 135, "symmetry": "Ag", "relative_intensity": null, "raman_active": true, "kinetic_energy": "Ca 54%, W 34%"}, {"frequency_cm-1": 152, "symmetry": "Au", "relative_intensity": 4, "raman_active": false, "kinetic_energy": "Ca 85%"}, {"frequency_cm-1": 177, "symmetry": "Ag", "relative_intensity": null, "raman_active": true, "kinetic_energy": "W 53%, Ca 38%"}, {"frequency_cm-1": 178, "symmetry": "Au", "relative_intensity": 14, "raman_active": false, "kinetic_energy": "Ca 73%, W 18%"}, {"frequency_cm-1": 187, "symmetry": "Ag", "relative_intensity": null, "raman_active": true, "kinetic_energy": "Ca 73%, W 19%"}, {"frequency_cm-1": 189, "symmetry": "Au", "relative_intensity": 20, "raman_active": false, "kinetic_energy": "Ca 70%, N 18%"}, {"frequency_cm-1": 203, "symmetry": "Ag", "relative_intensity": null, "raman_active": true, "kinetic_energy": "Ca 80%"}, {"frequency_cm-1": 205, "symmetry": "Ag", "relative_intensity": null, "raman_active": true, "kinetic_energy": "Ca 76%, W 20%"}, {"frequency_cm-1": 212, "symmetry": "Ag", "relative_intensity": null, "raman_active": true, "kinetic_energy": "Ca 56%, W 24%, N 20%"}, {"frequency_cm-1": 214, "symmetry": "Au", "relative_intensity": 2, "raman_active": false, "kinetic_energy": "N 60%, Ca 37%", "motion": "bends W₂N₆ groups"}, {"frequency_cm-1": 225, "symmetry": "Au", "relative_intensity": 14, "raman_active": false, "kinetic_energy": "Ca 76%, W 16%"}, {"frequency_cm-1": 236, "symmetry": "Ag", "relative_intensity": null, "raman_active": true, "kinetic_energy": "Ca 47%, N 45%"}, {"frequency_cm-1": 240, "symmetry": "Au", "relative_intensity": 7, "raman_active": false, "kinetic_energy": "Ca 77%, N 23%"}, {"frequency_cm-1": 274, "symmetry": "Au", "relative_intensity": 6, "raman_active": false, "kinetic_energy": "N 73%, Ca 22%", "motion": "bends W₂N₆ groups"}, {"frequency_cm-1": 274, "symmetry": "Ag", "relative_intensity": null, "raman_active": true, "kinetic_energy": "Ca 83%"}, {"frequency_cm-1": 315, "symmetry": "Au", "relative_intensity": 5, "raman_active": false, "kinetic_energy": "N 93%", "motion": "bends W₂N₆ groups"}, {"frequency_cm-1": 316, "symmetry": "Ag", "relative_intensity": null, "raman_active": true, "kinetic_energy": "N 75%, Ca 21%", "motion": "bends W₂N₆ groups"}, {"frequency_cm-1": 334, "symmetry": "Au", "relative_intensity": 4, "raman_active": false, "kinetic_energy": "N 72%, Ca 21%", "motion": "bends W₂N₆ groups"}, {"frequency_cm-1": 350, "symmetry": "Ag", "relative_intensity": null, "raman_active": true, "kinetic_energy": "N 88%", "motion": "bends W₂N₆ groups"}, {"frequency_cm-1": 381, "symmetry": "Au", "relative_intensity": 11, "raman_active": false, "kinetic_energy": "N 89%", "motion": "bends W₂N₆ groups"}, {"frequency_cm-1": 392, "symmetry": "Ag", "relative_intensity": null, "raman_active": true, "kinetic_energy": "N 92%", "motion": "bends W₂N₆ groups"}, {"frequency_cm-1": 404, "symmetry": "Au", "relative_intensity": 4, "raman_active": false, "kinetic_energy": "N 89%", "motion": "bends W₂N₆ groups"}, {"frequency_cm-1": 423, "symmetry": "Ag", "relative_intensity": null, "raman_active": true, "kinetic_energy": "N 93%", "motion": "bends W₂N₆ groups"}, {"frequency_cm-1": 535, "symmetry": "Ag", "relative_intensity": null, "raman_active": true, "kinetic_energy": "N 93%", "motion": "stretches W–N antisymmetrically"}, {"frequency_cm-1": 677, "symmetry": "Ag", "relative_intensity": null, "raman_active": true, "kinetic_energy": "N 95%", "motion": "stretches W–N symmetrically"}, {"frequency_cm-1": 684, "symmetry": "Au", "relative_intensity": 25, "raman_active": false, "kinetic_energy": "N 91%", "motion": "stretches W–N"}, {"frequency_cm-1": 802, "symmetry": "Au", "relative_intensity": 100, "raman_active": false, "kinetic_energy": "N 92%", "motion": "stretches W–N antisymmetrically"}, {"frequency_cm-1": 808, "symmetry": "Ag", "relative_intensity": null, "raman_active": true, "kinetic_energy": "N 91%", "motion": "stretches W–N antisymmetrically"}, {"frequency_cm-1": 900, "symmetry": "Au", "relative_intensity": 52, "raman_active": false, "kinetic_energy": "N 97%", "motion": "stretches W–N symmetrically"}, {"frequency_cm-1": 930, "symmetry": "Ag", "relative_intensity": null, "raman_active": true, "kinetic_energy": "N 97%", "motion": "stretches W–N symmetrically"}]}, "ground_state": {"method": "r²SCAN", "program": "dft", "energy_above_hull_meV_per_atom": 99, "magnetic_order": "none"}, "notes_on_the_results": {"notes": ["The Born charges, as means over directions and each element's atoms, are 2.58 for Ca, 1.17 for W and −2.11 for N. A line's dipole needn't follow from the mean Born charges, since their principal values run from −0.34 to 3.04 for W and from −4.44 to −0.37 for N."]}, "run_times": {"this_property": ["r²SCAN DFPT Γ-point phonons, permittivity and Born charges with their ground state (12 atoms, 144 k-points, further k-points of its own for the field's response): 81 s on 16 vCPUs (Intel Xeon)."]}}